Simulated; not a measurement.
{"formula": "Fr4H2S", "space_group": "I-42d", "property": "Bader charges", "method": {"name": "r²SCAN+rVV10, with Bader's analysis of the density", "program": "our DFT code", "known_error": "In our tests on over 100 crystals, our DFT code's and VASP's mean charges of an element differed by 0.01 e in the median, and by about 0.3 e at most, in perchlorates, where our DFT code's match a calculation with all the electrons."}, "notes": ["A Bader charge is not an oxidation state: in a salt it's usually smaller, and in an alloy it also counts how the atoms share the space.", "Our own script averages the atoms' charges, and gives any maximum of the density on a bond between two like atoms of a non-metal or metalloid to those atoms.", "The values leave out spin–orbit coupling.", "The remaining notes are on the crystal's structure and ground state.", "Nearly all the compounds of Fr from which the hull is built are copies of like elements' compounds, so a missing competing phase is likelier than usual.", "The gap in r²SCAN+rVV10 is typically 20 to 30% too narrow, by our tests."], "caution": "The crystal's structure or ground state is in some doubt; see the notes after the results.", "values": {"mean_charges_e": {"Fr": 0.75, "H": -0.76, "S": -1.47}, "mean_basin_volumes_Å3": {"Fr": 44.3, "H": 21.5, "S": 39.3}}, "structure": {"cell": {"a": 10.275, "c": 9.839}, "sites": [["Fr", "16e", 0.0593, 0.1845, 0.3163], ["H", "8d", 0.3579, 0.25, 0.125], ["S", "4a", 0, 0, 0]], "relaxed_in": "r²SCAN+rVV10", "starting_structure": "a guess, made by putting other elements into another crystal's structure, with its cell estimated from like compounds, by learned potentials and a fit to DFT's volumes"}, "ground_state": {"method": "r²SCAN+rVV10", "program": "our DFT code", "energy_above_hull_meV_per_atom": 21, "magnetic_order": "none"}, "notes_on_the_results": {"notes": ["The remaining notes are on the crystal's structure and ground state.", "The crystal's relaxation moved far from the starting structure."]}, "run_times": {"this_property": ["Our DFT code, r²SCAN+rVV10 single point with Bader charges (14 atoms, 72 k-points): 94 s on 4 vCPUs (Intel Xeon)."]}}